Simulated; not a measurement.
{"formula": "Ca5GaBr5", "space_group": "C2/m", "property": "effective masses", "method": {"name": "r²SCAN+rVV10 without spin–orbit coupling or phonons, as the bare bands' conductivity masses, averaged over each edge's carriers at 300 K", "program": "The DFT code and BoltzTraP2 26.3.1", "known_error": "In our tests against HSE06 with spin–orbit coupling, r²SCAN's mean masses were 8% off for the electrons of 12 semiconductors and 13% off for the holes of nine, which were mostly too light."}, "notes": ["A carrier's mass is the harmonic mean over directions.", "The distance to the next band is the least at one k-point, among the states within 0.1 eV of the edge.", "Coordinates of k are in the reciprocal axes of the conventional cell."], "caution": "Some of these results are doubtful; see the notes after them.", "structure": {"cell": {"a": 14.124, "b": 5.885, "c": 8.587, "beta": 108.2}, "sites": [["Ca", "2a", 0, 0, 0], ["Ca", "4i", 0.3521, 0, 0.6902], ["Ca", "4i", 0.354, 0, 0.1614], ["Ga", "2b", 0, 0.5, 0], ["Br", "2d", 0, 0.5, 0.5], ["Br", "4i", 0.1795, 0, 0.8354], ["Br", "4i", 0.1992, 0, 0.3479]], "relaxed_in": "r²SCAN+rVV10", "starting_structure": "a guess, made by putting other elements into another crystal's structure, and relaxing or resizing it with learned potentials"}, "values": {"electron_mass_mₑ": 0.49, "electron_masses_by_direction_mₑ": {"at 4° from c": 0.32, "at 4° from the normal to the bc plane": 0.45, "along b": 1.4}, "electron_density_of_states_mass_mₑ": 0.56, "effective_density_of_conduction_states_at_300_K_per_cm3": 1.1e+19, "conduction_bottom_at": "zone-boundary point k = (1, 0, 0)", "distance_to_the_next_conduction_band_eV": 0.07, "hole_mass_mₑ": 1.5, "hole_masses_by_direction_mₑ": {"along b": 1.0, "at 13° from the normal to the bc plane": 1.6, "at 13° from c": 2.3}, "hole_density_of_states_mass_mₑ": 2.7, "effective_density_of_valence_states_at_300_K_per_cm3": 1.1e+20, "valence_top_at": "Γ", "distance_to_the_next_valence_band_eV": 0.0}, "ground_state": {"method": "r²SCAN+rVV10", "program": "dft", "energy_above_hull_meV_per_atom": 14, "magnetic_order": "none"}, "notes_on_the_results": {"notes": ["HSE06 puts the valence top at zone-boundary point k = (1, 0, −0.5), so the holes' masses may differ from these.", "The remaining notes are on the crystal's structure and ground state.", "At its size, the gap in r²SCAN+rVV10 is typically 20 to 40% too narrow, by our tests, and can be under half the real one."]}, "run_times": {"this_property": ["r²SCAN+rVV10 single point with band energies, 6 runs (11 atoms, 72 k-points): from 6 s (bands at 24 k-points) to 19 s (bands at 254 k-points) on 16 vCPUs, summing to 80 s.", "BoltzTraP2, band interpolation and Boltzmann transport (11 atoms, 6 bands, 580 irreducible k-points): 26 s on 4 vCPUs (AMD EPYC).", "Together these used 23 vCPU-minutes."]}}